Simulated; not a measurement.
{"formula": "Ba2SiPo2S2", "space_group": "P2_1/m", "property": "band gap", "method": {"name": "HSE06, without phonons or spin–orbit coupling, but for the values that name the coupling", "program": "dft", "known_error": "We have no test against measurement on compounds of Po or At, and in our tests on 56 of Tl, Pb or Bi, HSE06 without spin–orbit coupling missed the measured gap by 0.5 eV on average, and was usually too wide."}, "notes": ["The change that spin–orbit coupling makes to the gap is from HSE06 made self-consistent with it.", "In our tests on 16 gaps under 4 eV, HSE06 with the coupling was 0.2 eV narrower than measured on average, and it can be 1 eV narrower in an ionic crystal.", "Coordinates of k are in the reciprocal axes of the conventional cell.", "The remaining notes are on the crystal's structure and ground state.", "Nearly all the compounds of Po from which the hull is built are copies of like elements' compounds, so a missing competing phase is likelier than usual."], "values": {"band_gap_eV": 1.53, "gap_type": "indirect", "valence_top_at": "Γ", "conduction_bottom_at": "zone-boundary point k = (0.5, 0, 0)", "least_direct_gap_eV": 1.74, "least_direct_gap_at": "Γ", "band_gap_with_spin_orbit_eV": 1.08, "least_direct_gap_with_spin_orbit_eV": 1.29}, "structure": {"cell": {"a": 7.353, "b": 7.08, "c": 9.154, "beta": 108.11}, "sites": [["Ba", "2e", 0.2016, 0.25, 0.0517], ["Ba", "2e", 0.2104, 0.25, 0.5509], ["Si", "2e", 0.7923, 0.25, 0.6974], ["Po", "2e", 0.6202, 0.25, 0.402], ["Po", "2e", 0.6169, 0.25, 0.9064], ["S", "4f", 0.0205, 0.5115, 0.2544]], "relaxed_in": "r²SCAN+rVV10", "starting_structure": "a guess, made by putting other elements into another crystal's structure, with its cell estimated from like compounds, by learned potentials and a fit to DFT's volumes"}, "ground_state": {"method": "r²SCAN+rVV10", "program": "dft", "energy_above_hull_meV_per_atom": 0, "band_gap_eV": 1.16, "band_gap_with_spin_orbit_eV": 0.77, "magnetic_order": "none"}, "run_times": {"this_property": ["HSE06 single point with band energies (14 atoms, 36 k-points, bands at 5 k-points): 35 s on 32 vCPUs (Intel Xeon).", "HSE06 single point with band energies (14 atoms, 12 k-points, bands at 1 k-point): 11 s on 16 vCPUs (AMD EPYC).", "HSE06+SOC single point with band energies (14 atoms, 12 k-points, bands at 1 k-point): 8.5 min on 32 vCPUs (Intel Xeon).", "Together these used 4.9 vCPU-hours."]}}